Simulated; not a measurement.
{"reaction": "Si(OCH3)4 + F → Si(OCH2)(OCH3)3 + HF", "what": "Abstraction in the gas: F takes H from C.", "about": "One reaction of two uncharged molecules in the gas. The first is a precursor for atomic layer or chemical vapour deposition, a fragment of one or the product of its earlier exchanges, and the other a co-reactant, etchant, by-product or radical that it may meet. Such reactions run where doses overlap, and are only analogues of those on a surface. The reaction was listed by rule, so the same pair may react faster in another way, and its molecules may never have been made. Each is taken as a monomer, though some, such as BH3 and many of Al's, dimerise. Formulas show which atoms are joined, and no multiple bonds.", "method": {"program": "PySCF 2.15.1, in Gaussian basis sets with density fitting. Elements beyond Kr have scalar-relativistic core potentials, and lighter ones no relativity.", "search": "The learned potential OrbMol-v2 searched each molecule's shapes, conformers and spins. It sought the path from random guesses with the bonds half made, and by drawing the free molecules together, and followed each saddle down on both sides. Isomers of one complex are taken to interconvert freely.", "structures": "The lowest few forms of each molecule and the lowest path's saddles were relaxed in ωB97X-D3(BJ), in def2-TZVP with def2-SVP on C and H. So were that path's intermediates, and the reactants' complex and the deepest one where the potential binds them by over 34 kJ/mol, in one whole spin. That functional also gave the harmonic vibrations (by finite differences), the dipoles, the Mayer bond orders and the Hirshfeld charges, whose free atoms are spherical, spin-restricted Hartree–Fock ones.", "energies": "Single points on those structures in def2-TZVPD, with no counterpoise correction. ωB97M-V is the main method, and each molecule has the spin that is lowest in it. Open shells are unrestricted, and so is a singlet saddle, pair's complex or molecule with a partly filled d shell, where ωB97X-D3(BJ) finds that lower. Those states were tested for stability only in that functional, from which the others start. The d⁰ molecules of Cr, Ru and Os were tested too, unless a doubt says otherwise, but are taken as open shells only where all four functionals prefer that by 8 kJ/mol or more, since exact exchange favours it. Other singlet molecules are restricted and untested. r²SCAN has no exact exchange, and usually puts barriers too low. Spin–orbit coupling is left out, but for the levels of free O, OH and halogen atoms, which are from separate first-order PBE0 runs in our DFT code.", "thermal_terms": "Ideal gases at 1 bar, of rigid rotors with unscaled harmonic vibrations, each in one conformer. The entropy of modes under about 100 cm⁻¹ is damped by Grimme's formula. All the methods share these terms."}, "known_errors": ["Against measurements on small molecules, ωB97M-V missed three of our five marks. Its reaction enthalpies are off by 7 kJ/mol on average (8%) in 27 cases with no transition metal, which passed, and by 20 (24%) in 14 with one, which missed. Its 16 rates of abstraction are off threefold on average, which passed. Its 12 other rates are off twentyfold, and their changes between like cases by 106%, which missed. The worst are its only two of transition metals: Ti(NMe2)4 with NH3 is ten million times too slow, for no known reason, and Fe(CO)4 with H2, which changes spin, 20,000 times too fast. Its 20 activation energies are off by 7 kJ/mol (42%), which missed. In that order CCSD(T), which lacks that Ti case, is off by 6%, 16%, elevenfold, eightfold and 21%. Four more cases have no calculated rate. Nearly all the rates are of silanes and germanes, and none is of Mo, W, Ru, Rh or Ir, nor of an exchange between centres, a silylation, an addition to an oxo or a transfer of O.", "In 47 random cases with a rate, most of them small, a separate search from other random starts gave one over ten times higher in 1 (2%), by 300,000 times, and over ten times lower in 2.", "DFT refines only the potential's lowest saddle for a stage, unless that fails. "], "molecules": {"Si(OCH3)4": {"spin": "singlet", "reacting_bonds": ["C–H 1.10 Å, order 0.97"], "charges_e": ["C -0.02"], "dipole_D": 0.01, "symmetry_number": 2}, "F": {"spin": "doublet", "dipole_D": 0.0, "symmetry_number": 1}, "Si(OCH2)(OCH3)3": {"spin": "doublet", "dipole_D": 0.92, "symmetry_number": 1}, "HF": {"spin": "singlet", "reacting_bonds": ["F–H 0.93 Å, order 0.97"], "charges_e": ["F -0.22"], "dipole_D": 1.9, "symmetry_number": 1}}, "reaction_enthalpy_at_298_K_kJ_mol": {"ωB97M-V": -156.5, "PW6B95-D3(BJ)": -158.1, "PBE0-D3(BJ)": -158.5, "r²SCAN-D4": -169.6, "range": "13.1 kJ/mol, 8% of their mean size", "signs": "agree"}, "of_which_zero_point_kJ_mol": -13.3, "reaction_entropy_at_298_K_J_mol_K": 30.8, "ωB97M-V_reaction_free_energy_at_1_bar_kJ_mol": {"100 °C": -168.2, "200 °C": -171.9, "300 °C": -175.8, "400 °C": -179.8}, "paths": [{"whole_spin": "doublet", "tries": 200, "path": "The lowest found, which DFT didn't confirm whole, so it has no rate. A lower one may exist.", "stages": [{"no_saddle_in_DFT": "The potential has one between the reactants' complex and the products' complex. DFT converged one from it, but its descents didn't reach those minima.", "electronic_energy_of_the_potentials_saddle_over_the_free_reactants_kJ_mol": {"ωB97M-V": -5.4, "PW6B95-D3(BJ)": -11.4, "PBE0-D3(BJ)": -7.9, "r²SCAN-D4": -23.9, "range": "18.5 kJ/mol, 152% of their mean size", "signs": "agree"}}], "lowest_complexes_found": [{"what": "the products' complex", "enthalpy_over_the_free_reactants_at_298_K_kJ_mol": {"ωB97M-V": -191.3, "PW6B95-D3(BJ)": -191.2, "PBE0-D3(BJ)": -195.3, "r²SCAN-D4": -207.3, "range": "16.1 kJ/mol, 8% of their mean size", "signs": "agree"}, "entropy_at_298_K_J_mol_K": -94.9, "parting": ["C–H 4.17 Å, order 0.00"], "forming": ["F–H 0.95 Å, order 0.92"], "charge_on_the_first_reactants_atoms_e": 0.27, "spin_on_them": 1.0}]}], "run_times": ["search over shapes, conformers and spins, with the learned potential OrbMol-v2, 3 runs (2 to 21 atoms): 12 to 131 s each on 4 vCPUs (AMD EPYC).", "ωB97X-D3(BJ) relaxations and vibrations, and single points in four functionals, in PySCF, 2 runs (20 to 21 atoms): 1,217 to 2,767 s each on 8 vCPUs (AMD EPYC).", "ωB97X-D3(BJ) relaxations and vibrations, and single points in four functionals, in PySCF, 2 runs (1 to 2 atoms): 7 to 10 s each on 4 vCPUs (AMD EPYC, Intel Xeon).", "search for a reaction's path, with the learned potential OrbMol-v2, 2 runs (22 atoms): 770 to 975 s each on 16 vCPUs (AMD EPYC).", "ωB97X-D3(BJ) saddle search and vibrations, and single points in four functionals, in PySCF (22 atoms): 20,194 s on 16 vCPUs (AMD EPYC).", "ωB97X-D3(BJ) relaxation of a complex, its vibrations, and single points in four functionals, in PySCF (22 atoms): 2,429 s on 16 vCPUs (AMD EPYC)."]}